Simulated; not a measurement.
{"formula": "Ba2Ta6O15(SeO3)2", "space_group": "C2/m", "property": "Bader charges", "method": {"name": "r²SCAN, with Bader's analysis of the density", "program": "our DFT code", "known_error": "In our tests on over 100 crystals, our DFT code's and VASP's mean charges of an element differed by 0.01 e in the median, and by about 0.3 e at most, in perchlorates, where our DFT code's match a calculation with all the electrons."}, "notes": ["Sites are numbered by element in the order of the structure's list, and are given only where an element's atoms differ by 0.05 e or more.", "A Bader charge is not an oxidation state: in a salt it's usually smaller, and in an alloy it also counts how the atoms share the space.", "Our own script averages the atoms' charges, and gives any maximum of the density on a bond between two like atoms of a non-metal or metalloid to those atoms.", "The values leave out spin–orbit coupling.", "The remaining notes are on the crystal's structure and ground state.", "In a wide-gap oxide of Ti, V, Nb, Ta, Mo or W, the gap in r²SCAN is typically 0 to 15% below the measured edge of absorption, by our tests.", "With spin–orbit coupling a gap in r²SCAN is usually too narrow, so it needn't be nearer the real one than the gap without."], "values": {"mean_charges_e": {"Ba": 1.69, "Ta": 3.05, "Se": 2.07, "O": -1.23}, "charges_of_unlike_sites_e": {"Ta1": 3.12, "Ta2": 3.02, "Ta3": 3.02, "O1": -1.2, "O2": -1.31, "O3": -1.26, "O4": -1.2, "O5": -1.22, "O6": -1.25, "O7": -1.21, "O8": -1.2}, "mean_basin_volumes_Å3": {"Ba": 24.0, "Ta": 9.3, "Se": 14.3, "O": 14.8}}, "structure": {"cell": {"a": 16.606, "b": 5.667, "c": 9.633, "beta": 97.18}, "sites": [["Ba", "4i", 0.1355, 0, 0.5338], ["Ta", "4i", 0.0996, 0, 0.9188], ["Ta", "4i", 0.3215, 0, 0.83], ["Ta", "4i", 0.4818, 0, 0.3334], ["Se", "4i", 0.2729, 0, 0.2692], ["O", "2a", 0, 0, 0], ["O", "4h", 0, 0.2799, 0.5], ["O", "4i", 0.2073, 0, 0.842], ["O", "4i", 0.3548, 0, 0.396], ["O", "4i", 0.4136, 0, 0.7164], ["O", "8j", 0.0632, 0.2403, 0.7783], ["O", "8j", 0.1458, 0.2502, 0.0519], ["O", "8j", 0.2201, 0.229, 0.333]], "relaxed_in": "r²SCAN", "starting_structure": "a guess, made by putting other elements into another crystal's structure, and relaxing or resizing it with learned potentials"}, "ground_state": {"method": "r²SCAN", "program": "our DFT code", "energy_above_hull_meV_per_atom": 0, "magnetic_order": "none"}, "run_times": {"this_property": ["Our DFT code, r²SCAN single point with Bader charges (31 atoms, 96 k-points): 30 s on 16 vCPUs (AMD EPYC)."]}}